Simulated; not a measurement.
{"material": "Fm-3m TaC(100) on I4/mmm Ca₄Bi₂O(001)", "family": "metals on semiconductors and insulators", "design": {"substrate": "Ca4Bi2O", "film": "TaC", "fit": 1}, "method": "One abrupt interface between two stoichiometric slabs in vacuum, at 0 K, with the film strained to the substrate. Each crystal was relaxed beforehand in r²SCAN+rVV10 in VASP. The learned potential PET-MAD ranked its faces and endings, and with D3 chose the arrangement, and but for a ferromagnet set the film's thinning and inner displacements and each slab's far face, which DFT holds as they are. r²SCAN+rVV10 in our DFT code (PAW, 480 eV, dipole correction) relaxed up to 6 Å on each side of the interface, and the same atoms of each slab alone, for up to three pairs of endings. The values are those of the pair with the highest work of separation less what its two cuts cost in the potential. Band edges are those of the unstrained bulk crystals in HSE06, plus any spin–orbit shift from r²SCAN in VASP, lined up by the atoms' potentials in each slab's middle, and followed to the interface along any field there.", "check_against_measurements": {"summary": "The barriers were compared with published measurements on 249 pairs, whatever face was measured and with a pair's two barriers related by its measured gap, and were 0.45 eV off for electrons and 0.53 for holes (root mean square), with the largest misses on wide gaps. Their differences between two substrates under one metal beat predicting none, though for electrons only narrowly without the gaps of over 5 eV, but those between two metals on one substrate didn't: they were 0.44 eV off against 0.38, though 70% of those measured at 0.2 eV or more had the right sign. The works were compared with those of 62 pairs, mostly from liquid drops on ceramics or glass and then raised by 28% (the median by which the solid metals' calculated surface energies exceed their liquids' measured surface tensions), and were 0.76 J/m² too high on average, most of all on nitrides, SiC and diamond, and their differences were worse than predicting none (1.04 against 0.54 J/m²). The dipole is unchecked. Where two metals' barriers were calculated to differ by 0.65 eV or more, the measured difference was typically a third of that, so a ranking of metals is the calculation's, and may not hold in real contacts. The 25 electron barriers that were calculated at 0.6 eV or less, with 1.5 eV or more for holes, were 0.5 eV too low on average. About a fifth of the library was added after this comparison: most of its magnets, ordered alloys and semimetals, every crystal of over 24 atoms, and those with Pr, Nd or a noble gas. Eleven electron barriers with those metals, seven of them Cr's, were then 0.77 eV off, or 0.43 without Cr on BN, which was 2.2 eV too low. Three more were stopped unfinished.", "properties": {"electron barrier": {"bar": "missed, with an error in a change of substrate of 0.63 eV, against a bar of 0.40 and 1.31 for predicting no change", "least_change_taken_as_resolved": "0.65 eV"}, "hole barrier": {"bar": "missed, with an error in a change of substrate of 0.80 eV, against a bar of 0.40 and 1.71 for predicting no change", "least_change_taken_as_resolved": "0.8 eV"}}, "failed": {"a barrier's change between two metals on one substrate": "an error of 0.44 eV, against a bar of 0.40 and 0.38 for predicting no change", "work of separation": "an error in a change of 1.04 J/m², against a bar of 0.45 and 0.54 for predicting no change"}}, "warnings": ["Nothing tests whether the two crystals would react, or whether this interface could be grown. Other faces, endings or oxygen contents can give very different values."], "caution": "Some of these results are doubtful; see the notes after them.", "substrate": {"formula": "Ca4Bi2O", "space_group": "I4/mmm", "lattice_lengths_A": [4.722, 4.722, 16.466], "face": "(001)", "cells_in_the_ending": 1, "outer_planes_before_relaxing": "Ca, Bi at 0.4 Å, Ca₂O at 2.7 Å", "hse06_gap_eV": 0.92, "spin_orbit_coupling_included": true, "bare_ionisation_energy_eV": 3.53, "bare_electron_affinity_eV": 2.61}, "film": {"formula": "TaC", "space_group": "Fm-3m", "lattice_lengths_A": [4.455, 4.455, 4.455], "face": "(100)", "cells_in_the_ending": 1, "outer_planes_before_relaxing": "TaC, TaC at 2.2 Å", "bare_work_function_eV": 3.71}, "fit": "9 cells of TaC(100) on 4 of Ca₄Bi₂O(001), with [01-1] along [010], in 89.2 Å² and 192 atoms; the film is strained by −0.1% and −0.1% in the plane and +0.2% along its normal", "values": {"electron_barrier_eV": 0.68, "hole_barrier_eV": 0.24, "work_of_separation_J_per_m2": 0.91, "shortest_distance_across_A": 2.62, "interface_dipole_eV": 0.42}, "standard_errors": {}, "definitions": {"electron_barrier_eV": "The substrate's conduction edge less the Fermi level.", "hole_barrier_eV": "The Fermi level less the substrate's valence edge.", "work_of_separation_J_per_m2": "The energy to part the interface into two relaxed slabs, with the film still strained.", "shortest_distance_across_A": "The shortest distance between an atom of the substrate and one of the film.", "interface_dipole_eV": "How far joining raises the film's levels against the substrate's, from where a common vacuum level puts them."}, "search": ["the learned potential PET-MAD, with D3's dispersion, relaxed 32 placings, and has a work of separation of 0.97 J/m² for this one", "Ca₄Bi₂O ends, before relaxing and in one cell of its face, in Ca, Bi at 0.4 Å, Ca₂O at 2.7 Å", "TaC ends, before relaxing and in one cell of its face, in TaC, TaC at 2.2 Å"], "other_endings": [], "bonding": "shortest distance across 2.62 Å (C–Ca, the film's atom first); contacts within 1.17 times their covalent radii and 0.7 Å of both atoms' shortest: C–Ca 4.5 per nm² at 2.62–2.83 Å, Ta–Bi 6.7 per nm² at 3.20–3.70 Å, Ta–Ca 4.5 per nm² at 3.21–3.27 Å", "structure": {"cell_A": [[9.444, 0.0, 0.0], [0.0, 9.444, 0.0], [0.0, 0.0, 50.4]], "symbols": "Ca Bi Ca Ca O Bi Ca Ca Bi Ca Ca O Bi Ca Ca Bi Ca Ca O Bi Ca Ca Bi Ca Ca O Bi Ca Ca Bi Ca Ca O Bi Ca Ca Bi Ca Ca O Bi Ca Ca Bi Ca Ca O Bi Ca Ca Bi Ca Ca O Bi Ca Ca Bi Ca Ca O Bi Ca Ca Bi Ca Ca O Bi Ca Ca Bi Ca Ca O Bi Ca Ca Bi Ca Ca O Bi Ca Ta C Ta C Ta C Ta C Ta C Ta C Ta C Ta C Ta C Ta C Ta C Ta C Ta C Ta C Ta C Ta C Ta C Ta C Ta C Ta C Ta C Ta C Ta C Ta C Ta C Ta C Ta C Ta C Ta C Ta C Ta C Ta C Ta C Ta C Ta C Ta C Ta C Ta C Ta C Ta C Ta C Ta C Ta C Ta C Ta C Ta C Ta C Ta C Ta C Ta C Ta C Ta C Ta C Ta C", "substrate_atoms": 84, "positions_from_the_learned_potential_A": [[9.44, 0.0, 7.41], [2.36, 2.36, 7.55], [2.36, 9.44, 9.93], [9.44, 2.36, 9.93], [9.44, 9.44, 9.87], [2.36, 2.36, 12.25], [0.0, 0.0, 12.62], [2.36, 2.36, 15.48], [0.0, 0.0, 15.85], [0.0, 2.36, 18.17], [2.36, 0.0, 18.17], [2.36, 2.36, 18.17], [0.0, 0.0, 20.49], [2.36, 2.36, 20.86], [0.0, 0.0, 23.71], [2.36, 2.36, 24.09], [2.35, 0.03, 26.34], [9.42, 2.37, 26.41], [0.01, 9.43, 26.39], [2.35, 2.4, 28.72], [4.59, 4.84, 29.08], [9.44, 4.72, 7.41], [2.36, 7.08, 7.55], [2.36, 4.72, 9.93], [9.44, 7.08, 9.93], [9.44, 4.72, 9.87], [2.36, 7.08, 12.25], [0.0, 4.72, 12.62], [2.36, 7.08, 15.48], [0.0, 4.72, 15.85], [0.0, 7.08, 18.17], [2.36, 4.72, 18.17], [2.36, 7.08, 18.17], [0.0, 4.72, 20.49], [2.36, 7.08, 20.86], [0.0, 4.72, 23.71], [2.36, 7.08, 24.09], [2.36, 4.7, 26.31], [9.42, 7.07, 26.32], [0.01, 4.73, 26.3], [2.35, 7.05, 28.58], [4.59, 9.31, 29.02], [4.72, 0.0, 7.41], [7.08, 2.36, 7.55], [7.08, 9.44, 9.93], [4.72, 2.36, 9.93], [4.72, 9.44, 9.87], [7.08, 2.36, 12.25], [4.72, 0.0, 12.62], [7.08, 2.36, 15.48], [4.72, 0.0, 15.85], [4.72, 2.36, 18.17], [7.08, 0.0, 18.17], [7.08, 2.36, 18.17], [4.72, 0.0, 20.49], [7.08, 2.36, 20.86], [4.72, 0.0, 23.71], [7.08, 2.36, 24.09], [7.09, 0.03, 26.45], [4.75, 2.37, 26.43], [4.71, 9.43, 26.47], [7.1, 2.4, 28.77], [0.12, 4.83, 29.06], [4.72, 4.72, 7.41], [7.08, 7.08, 7.55], [7.08, 4.72, 9.93], [4.72, 7.08, 9.93], [4.72, 4.72, 9.87], [7.08, 7.08, 12.25], [4.72, 4.72, 12.62], [7.08, 7.08, 15.48], [4.72, 4.72, 15.85], [4.72, 7.08, 18.17], [7.08, 4.72, 18.17], [7.08, 7.08, 18.17], [4.72, 4.72, 20.49], [7.08, 7.08, 20.86], [4.72, 4.72, 23.71], [7.08, 7.08, 24.09], [7.09, 4.7, 26.39], [4.75, 7.07, 26.34], [4.72, 4.73, 26.32], [7.1, 7.05, 28.73], [0.14, 9.3, 29.07], [3.83, 5.29, 42.77], [5.4, 6.86, 42.99], [2.25, 6.86, 40.63], [3.83, 5.28, 40.71], [3.83, 5.28, 38.46], [2.25, 3.71, 38.46], [2.25, 6.86, 36.18], [3.82, 5.29, 36.22], [3.78, 5.31, 33.96], [2.25, 6.86, 33.88], [2.26, 6.88, 31.69], [3.86, 5.26, 31.59], [6.98, 5.29, 42.77], [8.55, 6.86, 42.99], [5.4, 6.86, 40.63], [6.97, 5.28, 40.71], [6.97, 5.28, 38.46], [5.4, 3.71, 38.46], [5.39, 6.86, 36.2], [6.97, 5.29, 36.27], [6.98, 5.31, 34.07], [5.39, 6.86, 33.97], [5.44, 6.88, 31.89], [6.97, 5.26, 31.77], [0.68, 5.29, 42.77], [2.25, 6.86, 42.99], [8.55, 6.86, 40.63], [0.68, 5.28, 40.71], [0.68, 5.28, 38.46], [8.55, 3.71, 38.46], [8.56, 6.86, 36.2], [0.68, 5.29, 36.21], [0.71, 5.32, 33.93], [8.55, 6.86, 33.95], [8.5, 6.88, 31.85], [0.65, 5.27, 31.57], [3.83, 2.14, 42.77], [5.4, 3.71, 42.99], [2.25, 3.71, 40.63], [3.83, 2.14, 40.71], [3.83, 2.14, 38.46], [2.25, 0.56, 38.46], [2.25, 3.72, 36.2], [3.82, 2.14, 36.27], [3.79, 2.16, 34.09], [2.25, 3.72, 33.94], [2.26, 3.66, 31.82], [3.87, 2.13, 31.79], [6.98, 2.14, 42.77], [8.55, 3.71, 42.99], [5.4, 3.71, 40.63], [6.97, 2.14, 40.71], [6.97, 2.14, 38.46], [5.4, 0.56, 38.46], [5.39, 3.72, 36.24], [6.97, 2.14, 36.3], [6.98, 2.15, 34.16], [5.39, 3.73, 34.04], [5.44, 3.68, 32.0], [6.97, 2.13, 31.89], [0.68, 2.14, 42.77], [2.25, 3.71, 42.99], [8.55, 3.71, 40.63], [0.68, 2.14, 40.71], [0.68, 2.14, 38.46], [8.55, 0.56, 38.46], [8.55, 3.72, 36.23], [0.68, 2.14, 36.27], [0.7, 2.16, 34.07], [8.56, 3.73, 34.02], [8.51, 3.68, 31.97], [0.65, 2.13, 31.77], [3.83, 8.44, 42.77], [5.4, 0.57, 42.99], [2.25, 0.56, 40.63], [3.83, 8.43, 40.71], [3.83, 8.43, 38.46], [2.25, 6.86, 38.46], [2.25, 0.56, 36.2], [3.82, 8.43, 36.23], [3.79, 8.39, 34.0], [2.25, 0.56, 33.98], [2.26, 0.6, 31.91], [3.86, 8.48, 31.61], [6.98, 8.44, 42.77], [8.55, 0.57, 42.99], [5.4, 0.56, 40.63], [6.97, 8.43, 40.71], [6.97, 8.43, 38.46], [5.4, 6.86, 38.46], [5.39, 0.56, 36.25], [6.97, 8.43, 36.28], [6.98, 8.4, 34.1], [5.39, 0.56, 34.06], [5.43, 0.59, 32.04], [6.97, 8.48, 31.8], [0.68, 8.44, 42.77], [2.25, 0.57, 42.99], [8.55, 0.56, 40.63], [0.68, 8.43, 40.71], [0.68, 8.43, 38.46], [8.55, 6.86, 38.46], [8.56, 0.56, 36.24], [0.68, 8.43, 36.22], [0.71, 8.39, 33.98], [8.56, 0.56, 34.05], [8.52, 0.6, 32.02], [0.65, 8.47, 31.6]], "relaxed_positions_A": [[9.44, 0.0, 7.41], [2.36, 2.36, 7.55], [2.36, 9.44, 9.93], [9.44, 2.36, 9.93], [9.44, 9.44, 9.87], [2.36, 2.36, 12.25], [0.0, 0.0, 12.62], [2.36, 2.36, 15.48], [0.0, 0.0, 15.85], [0.0, 2.36, 18.17], [2.36, 0.0, 18.17], [2.36, 2.36, 18.17], [0.0, 0.0, 20.49], [2.36, 2.36, 20.86], [0.0, 0.0, 23.71], [2.36, 2.36, 24.09], [2.35, 0.02, 26.36], [9.42, 2.37, 26.41], [0.0, 9.43, 26.38], [2.34, 2.37, 28.74], [4.57, 4.83, 29.1], [9.44, 4.72, 7.41], [2.36, 7.08, 7.55], [2.36, 4.72, 9.93], [9.44, 7.08, 9.93], [9.44, 4.72, 9.87], [2.36, 7.08, 12.25], [0.0, 4.72, 12.62], [2.36, 7.08, 15.48], [0.0, 4.72, 15.85], [0.0, 7.08, 18.17], [2.36, 4.72, 18.17], [2.36, 7.08, 18.17], [0.0, 4.72, 20.49], [2.36, 7.08, 20.86], [0.0, 4.72, 23.71], [2.36, 7.08, 24.09], [2.35, 4.7, 26.32], [9.42, 7.07, 26.33], [0.0, 4.72, 26.26], [2.34, 7.05, 28.58], [4.58, 9.3, 29.05], [4.72, 0.0, 7.41], [7.08, 2.36, 7.55], [7.08, 9.44, 9.93], [4.72, 2.36, 9.93], [4.72, 9.44, 9.87], [7.08, 2.36, 12.25], [4.72, 0.0, 12.62], [7.08, 2.36, 15.48], [4.72, 0.0, 15.85], [4.72, 2.36, 18.17], [7.08, 0.0, 18.17], [7.08, 2.36, 18.17], [4.72, 0.0, 20.49], [7.08, 2.36, 20.86], [4.72, 0.0, 23.71], [7.08, 2.36, 24.09], [7.09, 0.02, 26.45], [4.74, 2.37, 26.44], [4.72, 9.43, 26.44], [7.1, 2.4, 28.81], [0.13, 4.83, 29.11], [4.72, 4.72, 7.41], [7.08, 7.08, 7.55], [7.08, 4.72, 9.93], [4.72, 7.08, 9.93], [4.72, 4.72, 9.87], [7.08, 7.08, 12.25], [4.72, 4.72, 12.62], [7.08, 7.08, 15.48], [4.72, 4.72, 15.85], [4.72, 7.08, 18.17], [7.08, 4.72, 18.17], [7.08, 7.08, 18.17], [4.72, 4.72, 20.49], [7.08, 7.08, 20.86], [4.72, 4.72, 23.71], [7.08, 7.08, 24.09], [7.08, 4.7, 26.4], [4.74, 7.07, 26.35], [4.71, 4.72, 26.31], [7.09, 7.04, 28.74], [0.12, 9.29, 29.08], [3.84, 5.31, 42.8], [5.42, 6.89, 43.02], [2.26, 6.88, 40.66], [3.84, 5.31, 40.74], [3.84, 5.31, 38.49], [2.26, 3.74, 38.49], [2.27, 6.89, 36.22], [3.83, 5.32, 36.26], [3.82, 5.32, 34.03], [2.26, 6.88, 33.96], [2.27, 6.9, 31.77], [3.86, 5.3, 31.64], [6.99, 5.31, 42.8], [8.56, 6.89, 43.02], [5.41, 6.88, 40.66], [6.99, 5.31, 40.74], [6.99, 5.31, 38.49], [5.41, 3.74, 38.49], [5.44, 6.89, 36.22], [6.99, 5.3, 36.29], [6.99, 5.38, 34.09], [5.37, 6.88, 34.01], [5.45, 6.91, 31.91], [6.98, 5.29, 31.79], [0.69, 5.31, 42.8], [2.27, 6.89, 43.02], [8.56, 6.88, 40.66], [0.69, 5.31, 40.74], [0.69, 5.31, 38.49], [8.56, 3.74, 38.49], [8.53, 6.89, 36.22], [0.7, 5.32, 36.26], [0.7, 5.32, 34.01], [8.6, 6.88, 34.0], [8.51, 6.91, 31.89], [0.67, 5.3, 31.64], [3.84, 2.17, 42.8], [5.42, 3.74, 43.02], [2.26, 3.74, 40.66], [3.84, 2.16, 40.74], [3.84, 2.16, 38.49], [2.26, 0.59, 38.49], [2.26, 3.7, 36.21], [3.86, 2.16, 36.3], [3.76, 2.17, 34.1], [2.26, 3.78, 34.0], [2.27, 3.69, 31.88], [3.87, 2.16, 31.8], [6.99, 2.17, 42.8], [8.56, 3.74, 43.02], [5.41, 3.74, 40.66], [6.99, 2.16, 40.74], [6.99, 2.16, 38.49], [5.41, 0.59, 38.49], [5.41, 3.74, 36.25], [6.98, 2.16, 36.33], [7.0, 2.18, 34.16], [5.41, 3.74, 34.06], [5.45, 3.69, 32.01], [6.98, 2.16, 31.93], [0.69, 2.17, 42.8], [2.27, 3.74, 43.02], [8.56, 3.74, 40.66], [0.69, 2.16, 40.74], [0.69, 2.16, 38.49], [8.56, 0.59, 38.49], [8.56, 3.73, 36.24], [0.67, 2.16, 36.29], [0.76, 2.17, 34.09], [8.56, 3.74, 34.05], [8.51, 3.68, 31.99], [0.66, 2.16, 31.79], [3.84, 8.46, 42.8], [5.42, 0.59, 43.02], [2.26, 0.59, 40.66], [3.84, 8.46, 40.74], [3.84, 8.46, 38.49], [2.26, 6.88, 38.49], [2.26, 0.62, 36.22], [3.83, 8.45, 36.27], [3.83, 8.44, 34.05], [2.26, 0.55, 34.01], [2.27, 0.62, 31.92], [3.86, 8.48, 31.66], [6.99, 8.46, 42.8], [8.56, 0.59, 43.02], [5.41, 0.59, 40.66], [6.99, 8.46, 40.74], [6.99, 8.46, 38.49], [5.41, 6.88, 38.49], [5.41, 0.59, 36.25], [6.99, 8.48, 36.3], [6.99, 8.38, 34.11], [5.42, 0.59, 34.08], [5.45, 0.62, 32.04], [6.98, 8.49, 31.81], [0.69, 8.46, 42.8], [2.27, 0.59, 43.02], [8.56, 0.59, 40.66], [0.69, 8.46, 40.74], [0.69, 8.46, 38.49], [8.56, 6.88, 38.49], [8.56, 0.59, 36.25], [0.7, 8.45, 36.27], [0.7, 8.44, 34.04], [8.56, 0.59, 34.07], [8.51, 0.63, 32.03], [0.68, 8.48, 31.65]], "largest_force_eV_per_A": 0.079}, "notes_on_the_results": {"known_limit": "Against measurements of liquid metals on crystals with a gap, this method's works of separation did worse than predicting no change. They are those of ideal, clean faces, and can be many times the measured ones, above all on diamond, SiC and nitrides. Our DFT code often warns that a k-mesh, which is shifted off Γ, lacks the crystal's symmetry. For 107 bulk crystals with that warning, the HSE06 gaps were within 0.1 eV of VASP's. Its effect on the slabs is untested. "}, "run_times": ["structure search with the learned potential PET-MAD and D3 (192 atoms): 179 s on 16 vCPUs (AMD EPYC).", "r²SCAN+rVV10 potentials and edges of a bulk crystal in our DFT code (7 atoms): 9 s on 16 vCPUs (Intel Xeon).", "HSE06 band edges of a bulk crystal in our DFT code (7 atoms): 7 s on 16 vCPUs (AMD EPYC).", "r²SCAN+rVV10 relaxation of a slab in our DFT code, 3 runs (84 to 192 atoms): 53 to 679 s each on 16 vCPUs (AMD EPYC).", "r²SCAN+rVV10 single point of a slab in our DFT code (192 atoms): 500 s on 60 vCPUs (AMD EPYC).", "r²SCAN+rVV10 single point of a slab in our DFT code, 2 runs (84 to 108 atoms): 172 to 174 s each on 16 vCPUs (Intel Xeon)."]}